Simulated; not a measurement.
{"property": "nucleation of a metal on a surface: a small cluster, flat against heaped", "metal": "Zn", "atoms": 3, "substrate": "a free monolayer of MoS₂, with one top S in 16 missing", "series": ["Zn clusters on a free monolayer of MoS₂, with one top S in 16 missing, by the number of atoms", "Clusters of 3 atoms on a free monolayer of MoS₂, with one top S in 16 missing, by the metal", "Clusters of 3 Zn atoms, by the substrate"], "slab": "The sheet has the bulk crystal's lattice, and one atom is held so that it can't drift. Its cell has 47 atoms.", "method": "Plane-wave PAW DFT, with a dipole correction, a 2×2 k-mesh and 0.03 eV of Gaussian smearing, from which the energies are extrapolated to none. r²SCAN+rVV10 (cutoff 450 eV) chose the structures. PBEsol (420 eV) and rev-vdW-DF2 (420 eV) relaxed those again wherever they give a value, with no wider search. All are on r²SCAN+rVV10's lattice. In the DFT code each final energy had a search for lower electronic states with collinear spins, which doesn't try every magnetic order. There is no spin–orbit, zero-point or thermal term, and no vibrations were calculated. The free atom is in each method's lowest state, which needn't be the real atom's.", "search": "The learned potentials PET-MAD-S v1.6.0 and PET-OMat-S v1.0.0 (with D3) and a third one relaxed 390 random, grown and altered starts, and any that split or came within 4.3 Å of its periodic image was dropped. r²SCAN+rVV10 at 450 eV on a 1×1 k-mesh shifted off Γ began to relax 16 of their low structures, and went on with 8, of which 4 had the full settings. A potential also chose some of the relaxations' steps, but every structure here ends on DFT's own forces (at most 0.06 eV/Å, or 0.08 in the other relaxed methods).", "definitions": "A cluster is heaped if an atom sits on top of others, or stands over 1.2 Å above one and clearly further from the slab, so an upright one counts. Any other is called flat, and can be tilted, puckered or even three-dimensional. Either may be a saddle. One under which a bond of the slab has parted counts apart, as reacted. Reactions, alloying and defects weren't searched for. But for their difference, the energies are of the lower of flat and heaped, and a positive binding is a gain.", "known_errors": "This method missed our own marks against measurements. In r²SCAN+rVV10, dimers' binding on metals had a median error of 47% (0.09 eV; always guessing the measured median gives 34%), too strong in 6 of 14, with the right sign in 10 of 11 changes over 0.1 eV. Lone atoms' binding, nearly all on metals, had a median error of 26% (0.53 eV; always guessing the measured median gives 15%), too strong in 21 of 26, with the right sign in 48 of 62 changes over 0.1 eV. Whether the flat cluster of six is the lower gave the observed wetting in 50 of 59 pairs, and wrongly said 'wets' in 9 and 'does not wet' in 0, while guessing that metals alone are wetted gets 50. No nitride, silica or passivated face was among these. A search of twice the effort from another seed, on 25 random pairs of this sort, ended over 0.1 eV lower for 8 of 129 structures and as much higher for 1 (by at most 1.2 eV, or 11% of that one's binding against free atoms). It found 6 forms that the first hadn't, and missed 3. With a denser mesh (and a metal one layer thicker) or a wider sheet, the binding per atom of 12 clusters of four against free atoms moved by at most 0.09 eV (2%). Heaped less flat moved by at most 0.11 eV (10% of its mean size), but for one case whose new search missed the lowest heap, by 2.0 eV.", "doubts": ["The lone adatom sits in the cell's one vacancy, so a binding against lone adatoms or smaller clusters sets one cluster on one vacancy against parts that each have their own. It's far weaker than the binding of an atom that arrives over the perfect sheet, and a negative value doesn't mean that the atoms repel.", "Some of these results are doubtful; see the notes after them."], "note": "Its flat form's atoms differ in height by 1.1 Å, so that form isn't a level layer.", "energies_eV": {"heaped less flat, for the whole cluster (positive if flat is lower)": {"r²SCAN+rVV10": -1.25, "PBEsol": -1.28, "rev-vdW-DF2": -1.11}, "binding per atom, against lone adatoms": {"r²SCAN+rVV10": -0.08, "PBEsol": -0.06, "rev-vdW-DF2": 0.1}, "binding of the last atom, against a lone adatom": {"r²SCAN+rVV10": -0.21, "PBEsol": -0.18, "rev-vdW-DF2": 0.03}, "energy per atom over the bulk metal": {"r²SCAN+rVV10": 0.67, "PBEsol": 0.68, "rev-vdW-DF2": 0.47}, "binding per atom, against free atoms": {"r²SCAN+rVV10": 1.02, "PBEsol": 0.91, "rev-vdW-DF2": 0.63}}, "agreement_on_the_sign": {"heaped less flat, for the whole cluster (positive if flat is lower)": "all 3 methods agree", "binding per atom, against lone adatoms": "the methods disagree"}, "structures_in_r²SCAN+rVV10": {"surface_cell_ang": [[12.69, 0.0], [-6.35, 10.99]], "flat": {"shape": "planar", "raised_atoms": 0, "distances_between_neighbours_ang": [2.36, 2.36], "each_atom's_nearest_in_the_slab_ang": ["S 2.35, S 2.59", "S 2.35, S 2.59", "S 3.01"], "heights_over_the_clean_slab's_highest_atom_but_H_ang": [1.73, 1.73, 2.84], "largest_move_of_a_slab_atom_but_H_ang": 0.08, "bader_charge_e": 1.19, "atoms'_Hirshfeld_moments_muB": [0.0, 0.0, 0.0], "moment_of_the_cell_muB": -2.0, "highest_filled_and_lowest_empty_level_on_the_mesh_from_the_vacuum_eV": [-4.06, -3.65], "binding_within_the_cluster_lifted_off_and_frozen_eV": -0.15, "binding_of_that_frozen_cluster_to_the_slab_eV": 1.94, "distance_to_its_periodic_image_ang": 8.5, "atoms_from_its_middle_ang": ["Zn 1.04 1.81 -0.37", "Zn -1.05 -1.80 -0.37", "Zn 0.01 -0.01 0.74"], "nearest_slab_atoms_ang": ["S 0.87 3.32 -2.16", "S -2.44 -2.42 -2.16", "S 0.79 -2.34 -2.11", "S 2.42 0.48 -2.11", "S -0.81 0.47 -2.12", "Mo -0.79 -1.39 -3.68", "Mo 0.81 1.38 -3.68"]}, "heaped": {"shape": "planar", "raised_atoms": 1, "distances_between_neighbours_ang": [2.4, 2.47], "each_atom's_nearest_in_the_slab_ang": ["S 2.60, S 2.95, S 2.95", "S 3.03, S 3.03", "Mo 2.72, Mo 2.72, Mo 2.82, S 3.08, S 3.08"], "heights_over_the_clean_slab's_highest_atom_but_H_ang": [2.11, 2.23, 0.41], "largest_move_of_a_slab_atom_but_H_ang": 0.1, "bader_charge_e": 0.74, "atoms'_Hirshfeld_moments_muB": [0.0, 0.0, 0.2], "moment_of_the_cell_muB": 2.0, "highest_filled_and_lowest_empty_level_on_the_mesh_from_the_vacuum_eV": [-4.81, -4.14], "binding_within_the_cluster_lifted_off_and_frozen_eV": -0.02, "binding_of_that_frozen_cluster_to_the_slab_eV": 3.08, "distance_to_its_periodic_image_ang": 9.6, "atoms_from_its_middle_ang": ["Zn -1.87 1.08 0.52", "Zn 0.26 -0.15 0.65", "Zn 1.61 -0.93 -1.17"], "nearest_slab_atoms_ang": ["S -3.20 1.85 -1.58", "Mo 1.54 -2.73 -3.21", "Mo 3.14 0.03 -3.21", "Mo -0.06 0.03 -3.23", "S 0.00 1.82 -1.63", "S -1.58 -0.91 -1.63", "S 3.11 -3.59 -1.60", "S 4.66 -0.89 -1.60", "S -0.02 -3.59 -1.61", "S 3.10 1.81 -1.61"]}}, "lone_adatom": {"binding_against_the_free_atom_eV": {"r²SCAN+rVV10": 1.09, "PBEsol": 0.97, "rev-vdW-DF2": 0.53}, "in_r²SCAN+rVV10": {"each_atom's_nearest_in_the_slab_ang": ["Mo 2.62, Mo 2.62, Mo 2.62"], "heights_over_the_clean_slab's_highest_atom_but_H_ang": [0.21], "largest_move_of_a_slab_atom_but_H_ang": 0.14, "bader_charge_e": 0.35, "atoms'_Hirshfeld_moments_muB": [0.2], "moment_of_the_cell_muB": 2.0, "highest_filled_and_lowest_empty_level_on_the_mesh_from_the_vacuum_eV": [-5.37, -4.62]}}, "free_atom's_unpaired_electrons": {"r²SCAN+rVV10": 0.0, "PBEsol": 0.0, "rev-vdW-DF2": 0.0, "HSE06+D3(BJ)": 0.0}, "bulk_metal_cohesive_energy_eV": {"r²SCAN+rVV10": 1.69, "PBEsol": 1.58, "rev-vdW-DF2": 1.1}, "clean_slab_in_r²SCAN+rVV10": {"band_edges_from_the_vacuum_on_a_3x3_mesh_through_Gamma_eV": [-6.02, -4.85]}, "other_runs": "Those of the lone adatom, the clean slab and the other references are in this pair's record of two atoms, and each smaller cluster's in its own.", "notes_on_the_results": {"doubts": ["Only the heaped cluster has an atom in the vacancy, so heaped less flat is largely the vacancy's binding, and not a preference of shape."]}, "run_times": ["relaxations with a learned potential, and not DFT, 4 runs (50 atoms): 1 to 14 s each on one shared H100.", "search for a cluster's structures on the learned potential PET-MAD-S v1.6.0 (50 atoms): 178 s on 8 vCPUs (Intel Xeon).", "search for a cluster's structures on the learned potential PET-OMat-S v1.0.0 (50 atoms): 156 s on 8 vCPUs (Intel Xeon).", "r²SCAN+rVV10 points of a first look at a cluster, in the DFT code, 6 runs (50 atoms): 10 to 16 s each on one H100.", "r²SCAN+rVV10 points of a first look at a cluster (first steps chosen on PET-OMat-S v1.0.0, corrected to them), in the DFT code, 5 runs (50 atoms): 16 to 32 s each on one H100.", "r²SCAN+rVV10 points of a first look at a cluster (first steps chosen on PET-MAD-S v1.6.0, corrected to them), in the DFT code, 5 runs (50 atoms): 18 to 30 s each on one H100.", "r²SCAN+rVV10 points that relax a cluster, in the DFT code, 3 runs (50 atoms): 11 to 21 s each on one H100.", "r²SCAN+rVV10 points that relax a cluster (first steps chosen on PET-MAD-S v1.6.0, corrected to them), in the DFT code, 2 runs (50 atoms): 16 to 20 s each on one H100.", "r²SCAN+rVV10 points that relax a cluster (first steps chosen on PET-OMat-S v1.0.0, corrected to them), in the DFT code, 2 runs (50 atoms): 13 to 17 s each on one H100.", "r²SCAN+rVV10 points that relax a cluster, with the search for lower states, in the DFT code, 2 runs (50 atoms): 26 to 46 s each on one H100.", "r²SCAN+rVV10 points that relax a cluster, with the search for lower states (first steps chosen on PET-MAD-S v1.6.0, corrected to them), in the DFT code (50 atoms): 71 s on one H100.", "r²SCAN+rVV10 points that relax a cluster, with the search for lower states (first steps chosen on PET-OMat-S v1.0.0, corrected to them), in the DFT code (50 atoms): 24 s on one H100.", "PBEsol points that relax a cluster, with the search for lower states (first steps chosen on PET-MAD-S v1.6.0, corrected to them), in the DFT code (50 atoms): 26 s on one H100.", "rev-vdW-DF2 points that relax a cluster, with the search for lower states (first steps chosen on PET-MAD-S v1.6.0, corrected to them), in the DFT code (50 atoms): 53 s on one H100.", "r²SCAN+rVV10 single points of a cluster lifted off its slab, with the search for lower states, in the DFT code, 2 runs (3 atoms): 9 to 15 s each on one H100.", "PBEsol points that relax a cluster, with the search for lower states (first steps chosen on PET-OMat-S v1.0.0, corrected to them), in the DFT code (50 atoms): 21 s on one H100.", "rev-vdW-DF2 points that relax a cluster, with the search for lower states (first steps chosen on PET-OMat-S v1.0.0, corrected to them), in the DFT code (50 atoms): 25 s on one H100."]}